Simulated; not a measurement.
{"subject": "Segregation of Ta to the Σ9 (221)[1-10] symmetric tilt boundary of Mo (bcc)", "series": ["Guests at the Σ9 (221)[1-10] symmetric tilt boundary of Mo (bcc), in which the guest changes", "Ta at the grain boundaries of Mo (bcc), in which the boundary changes", "Ta at the Σ9 (221)[1-10] symmetric tilt boundary of bcc metals, in which the host changes"], "method": "Plane-wave PAW r²SCAN, at a cutoff of 450 eV, with no spin–orbit coupling, zero-point energy or entropy. The periodic cell has 144 sites and one guest for every 0.89 nm² of the boundary, 9.5 Å from its images. Its size is fixed, and its second boundary, whose atoms are held, is 12.9 Å away. The learned potential PET-MAD proposed forms at the boundary from 30 starts. r²SCAN relaxed 7 of those forms, mostly the likeliest to be lowest. The perfect crystal, in a cell of 128 sites, was searched likewise. The starts had the guest both on sites and in holes, and an atom that it replaces goes to the perfect crystal. A guest beside a vacancy wasn't tried, and a large one may lie lower there. Relaxations ran to 0.015 eV/Å, looser than the program's default, on 4 k-points with a Gaussian smearing of 0.25 eV. Each energy is a single point on 26 k-points, at a smearing of 0.15 eV, with a search for lower electronic states, extrapolated to no smearing. In those the program solves a few k-points and interpolates to the rest, which isn't its default, and the search's trials take a coarser mesh. The other cells' meshes are about as dense. The other methods are such single points on r²SCAN's lowest structures, scaled to their own volume of Mo: PBEsol (300 eV, lengths × 0.9932) and RPBE (300 eV, lengths × 1.008). Neighbours are an element's atoms up to 1.25 times as far as its nearest. A segregation energy is a form's energy less that of the guest's lowest form in the perfect crystal, so a negative one means that the boundary binds it. Whether the guest would dissolve or precipitate isn't tested.", "known_errors": "In our tests on 14 cases in metals, twice the area moved the lowest segregation energy by 0.04 eV on average (6% of the mean size, and at most 0.20 eV), and the change in the work of separation by 0.05 eV on average (5% of the mean size, and at most 0.39 eV). Harder searches on other potentials found a form over 0.05 eV lower, in the bulk or at the boundary, in none of 40 random cases, and on the faces in 1 of 40.", "lab_check": "This sort missed its lab check, of segregation energies in metals. Differences between guests' enthalpies in one metal were off by 0.43 eV, or 139% of their measured size. The median of three of our higher-energy boundaries stood for a polycrystal. Ours is the lowest site's energy at 0 K, while a measurement is made hot, and averages over many sites.", "clean_boundary": {"method": "r²SCAN", "crystal": "bcc", "sigma": 9, "disorientation_deg": 38.94, "energy_J_m2": 2.258, "excess_volume_A": 0.25, "work_of_separation_J_m2": 4.32, "roomiest_hole_radius_A": 2.11, "roomiest_hole_radius_in_the_bulk_A": 1.76, "repeat_in_coincidence_cells": 1, "found_by": "A search of 2,427 trials on interatomic potentials, ranked by the learned PET-MAD, varied the grains' slide, the boundary's number of atoms and its repeat, at the crystal's composition. r²SCAN relaxed the lowest candidates, and this is the lowest of those that ended soundly, or the simplest that ties with it. Another form lies within 3% of its energy."}, "in_the_perfect_crystal": [{"form": "in place of Mo", "r²SCAN": {"site_without_the_guest": {"neighbours": "14 Mo at a mean 2.91 Å", "Voronoi_volume_A3": 15.6}, "guest_to_neighbours_A": {"Mo": [2.75, 2.75, 2.75, 2.75, 2.75, 2.75, 2.75, 2.75, 3.15, 3.15, 3.15, 3.15, 3.15, 3.15]}, "guest_Voronoi_volume_A3": 15.9, "largest_move_of_the_host_A": 0.02, "guest_Bader_charge_e": 0.61}}], "at_the_boundary": [{"form": "in place of Mo, 1.0 Å from the plane (the roomiest site)", "such_places_per_nm2": 3.36, "r²SCAN": {"site_without_the_guest": {"neighbours": "13 Mo at a mean 3.01 Å", "Voronoi_volume_A3": 18.6}, "guest_to_neighbours_A": {"Mo": [2.75, 2.75, 2.87, 2.87, 2.97, 2.97, 3.05, 3.07, 3.17, 3.27, 3.29]}, "guest_Voronoi_volume_A3": 19.2, "largest_move_of_the_host_A": 0.06, "guest_Bader_charge_e": 0.76, "segregation_energy_eV": -0.37}}, {"form": "in place of Mo, 1.1 Å from the plane", "such_places_per_nm2": 3.36, "r²SCAN": {"site_without_the_guest": {"neighbours": "12 Mo at a mean 2.92 Å", "Voronoi_volume_A3": 17.2}, "guest_to_neighbours_A": {"Mo": [2.73, 2.73, 2.78, 2.89, 2.89, 2.94, 2.94, 3.01, 3.03, 3.16, 3.21, 3.3, 3.3, 3.37]}, "guest_Voronoi_volume_A3": 17.9, "largest_move_of_the_host_A": 0.11, "guest_Bader_charge_e": 0.71, "segregation_energy_eV": -0.03}}, {"form": "in place of Mo, 3.8 Å from the plane", "such_places_per_nm2": 3.36, "r²SCAN": {"site_without_the_guest": {"neighbours": "14 Mo at a mean 2.91 Å", "Voronoi_volume_A3": 15.7}, "guest_to_neighbours_A": {"Mo": [2.74, 2.74, 2.74, 2.76, 2.77, 2.77, 2.78, 2.84, 3.08, 3.08, 3.14, 3.16, 3.16, 3.17]}, "guest_Voronoi_volume_A3": 16.1, "largest_move_of_the_host_A": 0.07, "guest_Bader_charge_e": 0.64, "segregation_energy_eV": 0.02}}, {"form": "in place of Mo, 2.3 Å from the plane", "such_places_per_nm2": 3.36, "r²SCAN": {"site_without_the_guest": {"neighbours": "13 Mo at a mean 2.91 Å", "Voronoi_volume_A3": 16.4}, "guest_to_neighbours_A": {"Mo": [2.72, 2.76, 2.76, 2.81, 2.81, 2.81, 2.83, 2.91, 2.91, 3.16, 3.17, 3.17, 3.2, 3.34]}, "guest_Voronoi_volume_A3": 16.9, "largest_move_of_the_host_A": 0.06, "guest_Bader_charge_e": 0.7, "segregation_energy_eV": 0.04}}, {"form": "in place of Mo, 3.2 Å from the plane", "such_places_per_nm2": 3.36, "r²SCAN": {"site_without_the_guest": {"neighbours": "12 Mo at a mean 2.87 Å", "Voronoi_volume_A3": 15.8}, "guest_to_neighbours_A": {"Mo": [2.64, 2.72, 2.72, 2.76, 2.76, 2.78, 2.8, 2.81, 3.16, 3.17, 3.18, 3.18, 3.26, 3.27]}, "guest_Voronoi_volume_A3": 16.1, "largest_move_of_the_host_A": 0.04, "guest_Bader_charge_e": 0.6, "segregation_energy_eV": 0.04}}, {"form": "in place of Mo, 2.7 Å from the plane", "such_places_per_nm2": 3.36, "r²SCAN": {"site_without_the_guest": {"neighbours": "13 Mo at a mean 2.90 Å", "Voronoi_volume_A3": 16.6}, "guest_to_neighbours_A": {"Mo": [2.72, 2.74, 2.74, 2.77, 2.77, 2.79, 2.84, 2.99, 2.99, 3.03, 3.17, 3.21, 3.21]}, "guest_Voronoi_volume_A3": 17.0, "largest_move_of_the_host_A": 0.06, "guest_Bader_charge_e": 0.68, "segregation_energy_eV": 0.04}}, {"form": "in place of Mo, 0.5 Å from the plane (the tightest site)", "such_places_per_nm2": 3.36, "r²SCAN": {"site_without_the_guest": {"neighbours": "10 Mo at a mean 2.74 Å", "Voronoi_volume_A3": 14.9}, "guest_to_neighbours_A": {"Mo": [2.47, 2.51, 2.61, 2.73, 2.73, 2.78, 2.94, 2.94, 2.94, 2.94, 3.07]}, "guest_Voronoi_volume_A3": 15.3, "largest_move_of_the_host_A": 0.07, "guest_Bader_charge_e": 0.31, "segregation_energy_eV": 0.7}}], "lowest_form": {"segregation_energy_eV": {"r²SCAN": -0.37, "PBEsol": -0.35, "RPBE": -0.34}, "agreement": "The methods agree on the sign. In r²SCAN, PBEsol and RPBE the boundary binds the guest. They span 0.03 eV, or 8% of the largest."}, "cohesion": {"method": "The cell is parted at the weakest cut that was found for the clean boundary (others may be as weak) by 13 Å of vacuum, with a dipole correction, and relaxed. The change in the work of separation is the guest's energy on the faces less that in its lowest form at the boundary (Rice and Wang's measure), so a positive one strengthens it and a negative one embrittles it. This is ideal brittle parting, with no plasticity, and it matters only as far as the guest gathers there. r²SCAN relaxed 5 of the potential's forms on the faces. Some places that would also draw an added Mo atom out of the perfect crystal aren't counted for an added guest.", "lab_check": "This sort passed its lab check, of the sign of a guest's effect on cohesion in metals. Most of those measurements are loose, and the size of the change is unchecked.", "with_the_guest_in_its_lowest_form_on_or_just_under_either_face": {"form": "in place of Mo, 1.7 Å beneath the outermost plane of a face", "r²SCAN": {"site_without_the_guest": {"neighbours": "13 Mo at a mean 2.89 Å", "Voronoi_volume_A3": 17.1}, "guest_to_neighbours_A": {"Mo": [2.69, 2.73, 2.73, 2.77, 2.77, 2.79, 2.86, 2.95, 2.95, 3.03, 3.19, 3.22, 3.22]}, "guest_Voronoi_volume_A3": 17.8, "largest_move_of_the_host_A": 0.07, "guest_Bader_charge_e": 0.72, "change_in_work_function_eV": 0.02, "segregation_energy_eV": -0.06}, "change_in_work_of_separation_eV_per_guest": {"r²SCAN": 0.31, "PBEsol": 0.29, "RPBE": 0.29}, "at_this_coverage": {"r²SCAN": {"J_m2": 0.06, "percent_of_the_clean_work": 1.3}}, "agreement": "The methods agree on the sign. In r²SCAN, PBEsol and RPBE it raises the work of separation of the boundary. They span 0.02 eV, or 6% of the largest."}, "with_the_guest_left_where_that_cut_finds_it": {"form": "in place of Mo, 0.8 Å beneath the outermost plane of a face, though open to the vacuum", "r²SCAN": {"site_without_the_guest": {"neighbours": "10 Mo at a mean 2.84 Å"}, "guest_to_neighbours_A": {"Mo": [2.69, 2.75, 2.75, 2.76, 2.76, 2.77, 3.04, 3.08, 3.14, 3.14]}, "largest_move_of_the_host_A": 0.03, "guest_Bader_charge_e": 0.49, "change_in_work_function_eV": 0.04, "segregation_energy_eV": 0.03}, "change_in_work_of_separation_eV_per_guest": {"r²SCAN": 0.4, "PBEsol": 0.34, "RPBE": 0.37}, "at_this_coverage": {"r²SCAN": {"J_m2": 0.07, "percent_of_the_clean_work": 1.7}}, "agreement": "The methods agree on the sign. In r²SCAN, PBEsol and RPBE it raises the work of this parting, which isn't the easiest. They span 0.06 eV, or 15% of the largest."}}, "structure": {"about": "The lowest form at the boundary, relaxed in r²SCAN, in Å, from the guest outwards. The boundary is normal to z.", "cell": [[6.684, 6.684, 0.0], [-6.684, 6.684, 0.0], [0.0, 0.0, 25.712]], "atoms": "Ta 0.00 0.00 0.00; Mo -2.27 -1.54 -0.16; Mo 2.27 -1.54 -0.16; Mo -2.25 1.40 1.09; Mo 2.25 1.40 1.09; Mo -2.26 1.24 -1.48; Mo 2.26 1.24 -1.48; Mo 0.00 -3.05 -0.17; Mo 0.00 -2.21 2.13; Mo 0.00 0.72 3.08; Mo 0.00 2.71 -1.83; Mo 0.00 2.90 1.56; Mo 0.00 -2.38 -2.50; Mo -2.21 -0.76 2.53; Mo 2.22 -0.76 2.53; Mo 0.00 0.54 -3.41; Mo -2.22 -0.94 -2.90; Mo 2.22 -0.94 -2.90; Mo -2.23 3.67 -0.19; Mo 2.23 3.67 -0.19; Mo -4.47 -0.01 0.26; Mo 4.47 -0.01 0.26; Mo -2.23 -3.78 1.57; Mo 2.23 -3.78 1.57; Mo 2.23 2.20 3.66; Mo -2.23 2.20 3.66; Mo 0.00 -1.49 4.68; Mo -2.22 -3.99 -1.82; Mo 2.23 -3.99 -1.82; Mo -2.23 2.01 -3.97; Mo 2.23 2.01 -3.97; Mo 0.00 5.17 -0.16; Mo 0.00 -1.69 -5.02; Mo 0.00 -5.30 1.08; Mo -4.46 -2.21 2.14; Mo 4.46 -2.21 2.14; Mo -2.23 4.31 -2.52; Mo 2.23 4.31 -2.52; Mo -4.46 0.72 3.11; Mo 4.46 0.72 3.11; Mo 0.00 3.70 4.17; Mo -2.23 -2.98 4.17; Mo 2.23 -2.98 4.17; Mo -4.46 0.53 -3.42; Mo 4.46 0.53 -3.42; Mo -2.23 -0.01 5.21; Mo 2.23 -0.01 5.21; Mo 0.00 -5.48 -1.50; Mo 0.00 3.49 -4.49; Mo 0.00 -4.48 3.66; Mo 0.00 1.48 5.73; Mo -2.22 -3.19 -4.49; Mo 2.23 -3.19 -4.49; Mo -2.22 -0.22 -5.55; Mo 2.23 -0.22 -5.54; Mo 0.00 -4.67 -3.98; Mo 0.00 1.27 -6.06; Mo 0.00 5.73 -2.93; Mo 0.00 5.92 2.55; Mo 4.45 -1.49 4.68; Mo -4.45 -1.49 4.68; Mo -4.45 -1.69 -5.03; Mo 4.45 -1.69 -5.03; Mo 0.00 -3.71 6.27; Mo -2.23 2.97 6.27; Mo 2.23 2.97 6.27; Mo 0.00 -0.73 7.31; Mo -4.46 1.48 5.73; Mo 4.46 1.48 5.73; Mo -2.23 2.75 -6.59; Mo 2.23 2.75 -6.59; Mo -2.23 -2.23 6.79; Mo 2.23 -2.23 6.79; Mo -4.45 1.27 -6.07; Mo 4.46 1.27 -6.07; Mo 0.00 -3.93 -6.59; Mo 0.00 -0.96 -7.64; Mo -2.22 -2.44 -7.12; Mo 2.23 -2.44 -7.12; Mo 0.00 4.45 6.79; Mo -2.23 0.74 7.82; Mo 2.23 0.74 7.82; Mo 0.00 4.25 -7.12; Mo 0.00 6.67 5.22; Mo -2.23 0.53 -8.17; Mo 2.23 0.53 -8.17; Mo 0.00 6.46 -5.55; Mo -4.45 -0.73 7.31; Mo 4.45 -0.73 7.31; Mo 0.00 2.24 8.37; Mo -4.45 -0.96 -7.64; Mo 4.46 -0.96 -7.64; Mo 0.00 2.02 -8.69; Mo 0.00 -2.96 8.88; Mo 0.00 -3.16 -9.20; Mo -2.23 -4.44 8.37; Mo 2.23 -4.44 8.37; Mo -2.23 -1.48 9.45; Mo 2.23 -1.48 9.45; Mo 0.00 -5.94 7.83; Mo -2.23 3.72 8.88; Mo 2.23 3.72 8.88; Mo 0.00 0.01 9.93; Mo -4.45 2.02 -8.69; Mo 4.46 2.02 -8.69; Mo -2.23 3.52 -9.20; Mo 2.23 3.52 -9.20; Mo -2.23 -1.70 -9.76; Mo 2.23 -1.70 -9.76; Mo 0.00 -6.16 -8.17; Mo 0.00 -0.22 -10.31; Mo -2.23 1.44 10.34; Mo 2.23 1.44 10.34; Mo 0.00 5.20 9.45; Mo -4.46 0.01 9.93; Mo 4.46 0.01 9.93; Mo 0.00 4.99 -9.76; Mo -2.23 1.23 -10.73; Mo 2.23 1.23 -10.73; Mo -4.45 -0.22 -10.32; Mo 4.46 -0.22 -10.31; Mo 0.00 3.05 11.06; Mo 0.00 -2.16 11.36; Mo 0.00 -5.25 10.34; Mo 0.00 2.79 -11.29; Mo -2.23 -3.63 11.06; Mo 2.23 -3.63 11.06; Mo 0.00 -2.38 -11.78; Mo 0.00 -5.45 -10.73; Mo -2.23 -3.89 -11.29; Mo 2.23 -3.89 -11.29; Mo -4.45 -2.16 11.36; Mo 4.46 -2.16 11.36; Mo 0.00 0.54 12.70; Mo -2.23 4.30 -11.78; Mo 2.23 4.30 -11.78; Mo -2.23 -0.97 -12.59; Mo 2.23 -0.97 -12.59; Mo -2.23 2.05 12.67; Mo 2.23 2.05 12.67; Mo -4.45 0.54 12.70; Mo 4.46 0.54 12.70; Mo 0.00 -4.63 12.67; Mo 0.00 5.71 -12.59"}, "run_times": ["relaxations with the learned potential PET-MAD, which propose the guest's sites, 3 runs (128 to 144 atoms): 96 to 264 s each on 16 vCPUs (AMD EPYC).", "r²SCAN relaxation, 13 runs (128 to 144 atoms): 153 to 1,022 s each on 8 vCPUs (AMD EPYC, Intel Xeon).", "r²SCAN single point, with a search for lower electronic states, in the DFT code, 12 runs (128 to 144 atoms): 340 to 2,717 s each on 16 vCPUs (AMD EPYC, AMD EPYC 9755, Intel Xeon).", "r²SCAN single point, with a search for lower electronic states, in the DFT code, 2 runs (128 to 144 atoms): 33 to 61 s each on one H200.", "PBEsol stresses of the perfect crystal, for its lattice, in the DFT code (1 atoms): 5 s on 16 vCPUs (AMD EPYC).", "PBEsol single point, with a search for lower electronic states, in the DFT code, 3 runs (128 to 144 atoms): 23 to 28 s each on one H200.", "PBEsol single point, with a search for lower electronic states, in the DFT code, 2 runs (128 to 144 atoms): 144 to 329 s each on 16 vCPUs (AMD EPYC).", "RPBE stresses of the perfect crystal, for its lattice, in the DFT code (1 atoms): 4 s on 16 vCPUs (AMD EPYC).", "RPBE single point, with a search for lower electronic states, in the DFT code, 3 runs (128 to 144 atoms): 18 to 29 s each on one H200.", "RPBE single point, with a search for lower electronic states, in the DFT code, 2 runs (128 to 144 atoms): 100 to 1,272 s each on 16 vCPUs (AMD EPYC, Intel Xeon).", "r²SCAN relaxation, in which at least one calculation stopped for want of memory: 480 s on 8 vCPUs (AMD EPYC).", "r²SCAN relaxation (144 atoms): 19 s on one H200.", "r²SCAN relaxation, 6 runs (144 atoms): 309 to 829 s each on 16 vCPUs (AMD EPYC, Intel Xeon).", "PBEsol single point, with a search for lower electronic states, in the DFT code, 2 runs (144 atoms): 41 to 52 s each on one H100.", "RPBE single point, with a search for lower electronic states, in the DFT code, 2 runs (144 atoms): 33 s each on one H100."]}